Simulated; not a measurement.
{"series": "Reactions of Ru(dmpd)2 in the gas: exchange at Ru–dmpd", "what_changes": "the other molecule", "about": "These values are gathered from the members' own records, and the series may have further members that aren't given here. A pair of members is compared in the methods that have both. The methods disagree on it if two put it in opposite orders, each by more than any stated margin, and it's otherwise too close to tell if one is within that margin. Signs are counted likewise. A percentage is null where the mean size is within the margin. Agreement between methods doesn't show that they're right.", "quantities": [{"quantity": "the reaction's enthalpy at 298 K, in kJ/mol", "methods_and_checks": ["Single points in def2-TZVPD in PySCF, on ωB97X-D3(BJ) structures (or in a few cases ωB97X-V's) that the learned potential OrbMol-v2 proposed, with harmonic thermal terms. Each is one reaction of free molecules in the gas, which was listed by rule, and the pair may react faster in another way. Against measurements on small molecules, ωB97M-V missed three of our five marks. Its reaction enthalpies are off by 7 kJ/mol on average (8%) in 27 cases with no transition metal, which passed, and by 20 (24%) in 14 with one, which missed. Its 16 rates of abstraction are off threefold on average, which passed. Its 12 other rates are off twentyfold, and their changes between like cases by 106%, which missed. The worst are its only two of transition metals: Ti(NMe2)4 with NH3 is ten million times too slow, for no known reason, and Fe(CO)4 with H2, which changes spin, 20,000 times too fast. Its 20 activation energies are off by 7 kJ/mol (42%), which missed. In that order CCSD(T), which lacks that Ti case, is off by 6%, 16%, elevenfold, eightfold and 21%. Four more cases have no calculated rate. Nearly all the rates are of silanes and germanes, and none is of Mo, W, Ru, Rh or Ir, nor of an exchange between centres, a silylation, an addition to an oxo or a transfer of O."], "members": [{"member": "Ru(dmpd)2 + Al(CH3)3 → Ru(dmpd)(CH3) + Al(dmpd)(CH3)2 (dmpd is 2,4-dimethylpentadienyl, C7H11)", "note": "Its own record has doubts.", "ωB97M-V": 200.7, "PW6B95-D3(BJ)": 192.4, "PBE0-D3(BJ)": 191.2, "r²SCAN-D4": 188.6}, {"member": "Ru(dmpd)2 + AlCl3 → Ru(dmpd)Cl + Al(dmpd)Cl2 (dmpd is 2,4-dimethylpentadienyl, C7H11)", "note": "Its own record has doubts.", "ωB97M-V": 140.8, "PW6B95-D3(BJ)": 127.1, "PBE0-D3(BJ)": 124.4, "r²SCAN-D4": 123.7}, {"member": "Ru(dmpd)2 + AlH3 → RuH(dmpd) + AlH2(dmpd) (dmpd is 2,4-dimethylpentadienyl, C7H11)", "note": "Its own record has doubts.", "ωB97M-V": 175.5, "PW6B95-D3(BJ)": 169.9, "PBE0-D3(BJ)": 167.3, "r²SCAN-D4": 165.7}, {"member": "Ru(dmpd)2 + CH3OH → Ru(CH3O)(dmpd) + Hdmpd (dmpd is 2,4-dimethylpentadienyl, C7H11)", "ωB97M-V": 141.6, "PW6B95-D3(BJ)": 134.1, "PBE0-D3(BJ)": 137.7, "r²SCAN-D4": 123.9}, {"member": "Ru(dmpd)2 + HCOOH → Ru(HCOO)(dmpd) + Hdmpd (dmpd is 2,4-dimethylpentadienyl, C7H11)", "note": "Its own record has doubts.", "ωB97M-V": 76.9, "PW6B95-D3(BJ)": 74.4, "PBE0-D3(BJ)": 85.2, "r²SCAN-D4": 74.4}, {"member": "Ru(dmpd)2 + HCl → Ru(dmpd)Cl + Hdmpd (dmpd is 2,4-dimethylpentadienyl, C7H11)", "ωB97M-V": 79.1, "PW6B95-D3(BJ)": 69.5, "PBE0-D3(BJ)": 73.5, "r²SCAN-D4": 70.6}, {"member": "Ru(dmpd)2 + HI → Ru(dmpd)I + Hdmpd (dmpd is 2,4-dimethylpentadienyl, C7H11)", "ωB97M-V": 58.4, "PW6B95-D3(BJ)": 46.3, "PBE0-D3(BJ)": 48.8, "r²SCAN-D4": 51.5}, {"member": "Ru(dmpd)2 + N2H4 → Ru(NH2NH)(dmpd) + Hdmpd (dmpd is 2,4-dimethylpentadienyl, C7H11)", "ωB97M-V": 119.2, "PW6B95-D3(BJ)": 114.4, "PBE0-D3(BJ)": 117.6, "r²SCAN-D4": 108.1}, {"member": "Ru(dmpd)2 + SiH4 → Ru(SiH3)(dmpd) + Hdmpd (dmpd is 2,4-dimethylpentadienyl, C7H11)", "note": "Its own record has doubts.", "ωB97M-V": 177.3, "PW6B95-D3(BJ)": 171.1, "PBE0-D3(BJ)": 169.8, "r²SCAN-D4": 174.6}], "agreement": {"margin": 4.0, "all methods": {"on_each_member's_sign": {"agree": 9, "disagree": 0}, "on_each_pair's_order": {"agree": 33, "disagree": 0, "too_close_to_tell": 3}}, "PW6B95-D3(BJ) against ωB97M-V": {"on_each_member's_sign": {"agree": 9, "disagree": 0}, "on_each_pair's_order": {"agree": 33, "disagree": 0, "too_close_to_tell": 3}, "mean_difference": -7.81, "mean_absolute_difference_as_percent_of_the_mean_size": 6.0, "mean_absolute_difference_in_changes_between_members_as_percent_of_their_mean_size": 7.1}, "PBE0-D3(BJ) against ωB97M-V": {"on_each_member's_sign": {"agree": 9, "disagree": 0}, "on_each_pair's_order": {"agree": 33, "disagree": 0, "too_close_to_tell": 3}, "mean_difference": -6.0, "mean_absolute_difference_as_percent_of_the_mean_size": 6.0, "mean_absolute_difference_in_changes_between_members_as_percent_of_their_mean_size": 12.6}, "r²SCAN-D4 against ωB97M-V": {"on_each_member's_sign": {"agree": 9, "disagree": 0}, "on_each_pair's_order": {"agree": 33, "disagree": 0, "too_close_to_tell": 3}, "mean_difference": -9.82, "mean_absolute_difference_as_percent_of_the_mean_size": 7.6, "mean_absolute_difference_in_changes_between_members_as_percent_of_their_mean_size": 10.8}}}, {"quantity": "the enthalpy of the fastest path's highest saddle over the free reactants at 298 K, in kJ/mol", "methods_and_checks": ["Single points in def2-TZVPD in PySCF, on ωB97X-D3(BJ) structures (or in a few cases ωB97X-V's) that the learned potential OrbMol-v2 proposed, with harmonic thermal terms. Each is one reaction of free molecules in the gas, which was listed by rule, and the pair may react faster in another way. Against measurements on small molecules, ωB97M-V missed three of our five marks. Its reaction enthalpies are off by 7 kJ/mol on average (8%) in 27 cases with no transition metal, which passed, and by 20 (24%) in 14 with one, which missed. Its 16 rates of abstraction are off threefold on average, which passed. Its 12 other rates are off twentyfold, and their changes between like cases by 106%, which missed. The worst are its only two of transition metals: Ti(NMe2)4 with NH3 is ten million times too slow, for no known reason, and Fe(CO)4 with H2, which changes spin, 20,000 times too fast. Its 20 activation energies are off by 7 kJ/mol (42%), which missed. In that order CCSD(T), which lacks that Ti case, is off by 6%, 16%, elevenfold, eightfold and 21%. Four more cases have no calculated rate. Nearly all the rates are of silanes and germanes, and none is of Mo, W, Ru, Rh or Ir, nor of an exchange between centres, a silylation, an addition to an oxo or a transfer of O."], "members": [{"member": "Ru(dmpd)2 + Al(CH3)3 → Ru(dmpd)(CH3) + Al(dmpd)(CH3)2 (dmpd is 2,4-dimethylpentadienyl, C7H11)", "note": "Its own record has doubts.", "ωB97M-V": 52.9, "PW6B95-D3(BJ)": 45.2, "PBE0-D3(BJ)": 55.8, "r²SCAN-D4": 54.6}, {"member": "Ru(dmpd)2 + AlCl3 → Ru(dmpd)Cl + Al(dmpd)Cl2 (dmpd is 2,4-dimethylpentadienyl, C7H11)", "note": "Its own record has doubts.", "ωB97M-V": -26.6, "PW6B95-D3(BJ)": -33.6, "PBE0-D3(BJ)": -29.3, "r²SCAN-D4": -27.6}, {"member": "Ru(dmpd)2 + AlH3 → RuH(dmpd) + AlH2(dmpd) (dmpd is 2,4-dimethylpentadienyl, C7H11)", "note": "Its own record has doubts.", "ωB97M-V": 21.9, "PW6B95-D3(BJ)": 9.0, "PBE0-D3(BJ)": 15.8, "r²SCAN-D4": 11.4}, {"member": "Ru(dmpd)2 + CH3OH → Ru(CH3O)(dmpd) + Hdmpd (dmpd is 2,4-dimethylpentadienyl, C7H11)", "ωB97M-V": 69.8, "PW6B95-D3(BJ)": 68.7, "PBE0-D3(BJ)": 57.9, "r²SCAN-D4": 34.1}, {"member": "Ru(dmpd)2 + HCOOH → Ru(HCOO)(dmpd) + Hdmpd (dmpd is 2,4-dimethylpentadienyl, C7H11)", "note": "Its own record has doubts.", "ωB97M-V": 35.0, "PW6B95-D3(BJ)": 39.9, "PBE0-D3(BJ)": 32.8, "r²SCAN-D4": 15.9}, {"member": "Ru(dmpd)2 + HCl → Ru(dmpd)Cl + Hdmpd (dmpd is 2,4-dimethylpentadienyl, C7H11)", "ωB97M-V": 43.2, "PW6B95-D3(BJ)": 34.9, "PBE0-D3(BJ)": 41.1, "r²SCAN-D4": 32.8}, {"member": "Ru(dmpd)2 + HI → Ru(dmpd)I + Hdmpd (dmpd is 2,4-dimethylpentadienyl, C7H11)", "ωB97M-V": 9.8, "PW6B95-D3(BJ)": 0.9, "PBE0-D3(BJ)": 1.0, "r²SCAN-D4": -0.1}, {"member": "Ru(dmpd)2 + N2H4 → Ru(NH2NH)(dmpd) + Hdmpd (dmpd is 2,4-dimethylpentadienyl, C7H11)", "ωB97M-V": 71.2, "PW6B95-D3(BJ)": 64.3, "PBE0-D3(BJ)": 46.9, "r²SCAN-D4": 23.2}, {"member": "Ru(dmpd)2 + SiH4 → Ru(SiH3)(dmpd) + Hdmpd (dmpd is 2,4-dimethylpentadienyl, C7H11)", "note": "Its own record has doubts.", "ωB97M-V": 57.2, "PW6B95-D3(BJ)": 64.5, "PBE0-D3(BJ)": 45.9, "r²SCAN-D4": 49.5}], "agreement": {"margin": 4.0, "all methods": {"on_each_member's_sign": {"agree": 8, "disagree": 0, "too_close_to_tell": 1}, "on_each_pair's_order": {"agree": 27, "disagree": 7, "too_close_to_tell": 2}}, "PW6B95-D3(BJ) against ωB97M-V": {"on_each_member's_sign": {"agree": 8, "disagree": 0, "too_close_to_tell": 1}, "on_each_pair's_order": {"agree": 33, "disagree": 1, "too_close_to_tell": 2}, "mean_difference": -4.51, "mean_absolute_difference_as_percent_of_the_mean_size": 16.8, "mean_absolute_difference_in_changes_between_members_as_percent_of_their_mean_size": 20.8}, "PBE0-D3(BJ) against ωB97M-V": {"on_each_member's_sign": {"agree": 8, "disagree": 0, "too_close_to_tell": 1}, "on_each_pair's_order": {"agree": 31, "disagree": 2, "too_close_to_tell": 3}, "mean_difference": -7.39, "mean_absolute_difference_as_percent_of_the_mean_size": 18.7, "mean_absolute_difference_in_changes_between_members_as_percent_of_their_mean_size": 24.6}, "r²SCAN-D4 against ωB97M-V": {"on_each_member's_sign": {"agree": 8, "disagree": 0, "too_close_to_tell": 1}, "on_each_pair's_order": {"agree": 28, "disagree": 6, "too_close_to_tell": 2}, "mean_difference": -15.6, "mean_absolute_difference_as_percent_of_the_mean_size": 37.2, "mean_absolute_difference_in_changes_between_members_as_percent_of_their_mean_size": 49.5}}}]}